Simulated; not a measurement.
{"reaction": "W(CH3)4(OH)2 + H2O → W(CH3)3(OH)3 + CH4", "what": "Protolysis in the gas: the OH of H2O takes the place of CH3 on W, and that leaves with its H.", "about": "One reaction of two uncharged molecules in the gas. The first is a precursor for atomic layer or chemical vapour deposition, a fragment of one or the product of its earlier exchanges, and the other a co-reactant, etchant, by-product or radical that it may meet. Such reactions run where doses overlap, and are only analogues of those on a surface. The reaction was listed by rule, so the same pair may react faster in another way, and its molecules may never have been made. Each is taken as a monomer, though some, such as BH3 and many of Al's, dimerise. Formulas show which atoms are joined, and no multiple bonds.", "method": {"program": "PySCF 2.15.1, in Gaussian basis sets with density fitting. Elements beyond Kr have scalar-relativistic core potentials, and lighter ones no relativity.", "search": "The learned potential OrbMol-v2 searched each molecule's shapes, conformers and spins. It sought the path from random guesses with the bonds half made, and by drawing the free molecules together, and followed each saddle down on both sides. Isomers of one complex are taken to interconvert freely.", "structures": "The lowest few forms of each molecule and the lowest path's saddles were relaxed in ωB97X-D3(BJ), in def2-TZVP with def2-SVP on C and H. So were that path's intermediates, and the reactants' complex and the deepest one where the potential binds them by over 34 kJ/mol, in one whole spin. That functional also gave the harmonic vibrations (by finite differences), the dipoles, the Mayer bond orders and the Hirshfeld charges, whose free atoms are spherical, spin-restricted Hartree–Fock ones.", "energies": "Single points on those structures in def2-TZVPD, with no counterpoise correction. ωB97M-V is the main method, and each molecule has the spin that is lowest in it. Open shells are unrestricted, and so is a singlet saddle, pair's complex or molecule with a partly filled d shell, where ωB97X-D3(BJ) finds that lower. Those states were tested for stability only in that functional, from which the others start. The d⁰ molecules of Cr, Ru and Os were tested too, unless a doubt says otherwise, but are taken as open shells only where all four functionals prefer that by 8 kJ/mol or more, since exact exchange favours it. Other singlet molecules are restricted and untested. r²SCAN has no exact exchange, and usually puts barriers too low. Spin–orbit coupling is left out, but for the levels of free O, OH and halogen atoms, which are from separate first-order PBE0 runs in our DFT code.", "CCSD(T)": "On restricted Hartree–Fock orbitals with a frozen core, in def2-TZVPP, plus MP2's change on going to def2-QZVPP. It isn't extrapolated to a complete basis. Transition metals' outer s and p shells, and the d shells of Ga to Br and In to I, are correlated in these valence bases with no counterpoise correction, which overbinds their saddles and complexes (by up to 26 kJ/mol, or 39%, in a few tests in MP2).", "thermal_terms": "Ideal gases at 1 bar, of rigid rotors with unscaled harmonic vibrations, each in one conformer. The entropy of modes under about 100 cm⁻¹ is damped by Grimme's formula. All the methods share these terms.", "rates": "Transition-state theory from the free reactants over each saddle, with Eckart's tunnelling. That is in series with their meeting, as hard spheres 5 Å across, and with the products' parting, by detailed balance with such a meeting (or for a single product, with its falling apart at kT/h). They're forward rates, in the limit of high pressure, with any complex in a steady state. An error of 10 kJ/mol changes one eightfold at 300 °C. The shared entropies' error can be tenfold too, and isn't in the spread."}, "known_errors": ["Against measurements on small molecules, ωB97M-V missed three of our five marks. Its reaction enthalpies are off by 7 kJ/mol on average (8%) in 27 cases with no transition metal, which passed, and by 20 (24%) in 14 with one, which missed. Its 16 rates of abstraction are off threefold on average, which passed. Its 12 other rates are off twentyfold, and their changes between like cases by 106%, which missed. The worst are its only two of transition metals: Ti(NMe2)4 with NH3 is ten million times too slow, for no known reason, and Fe(CO)4 with H2, which changes spin, 20,000 times too fast. Its 20 activation energies are off by 7 kJ/mol (42%), which missed. In that order CCSD(T), which lacks that Ti case, is off by 6%, 16%, elevenfold, eightfold and 21%. Four more cases have no calculated rate. Nearly all the rates are of silanes and germanes, and none is of Mo, W, Ru, Rh or Ir, nor of an exchange between centres, a silylation, an addition to an oxo or a transfer of O.", "In 47 random cases with a rate, most of them small, a separate search from other random starts gave one over ten times higher in 1 (2%), by 300,000 times, and over ten times lower in 2.", "DFT refines only the potential's lowest saddle for a stage, unless that fails. "], "molecules": {"W(CH3)4(OH)2": {"spin": "singlet", "reacting_bonds": ["W–C 2.18 Å, order 1.04"], "charges_e": ["W +0.70"], "dipole_D": 0.84, "symmetry_number": 1}, "H2O": {"spin": "singlet", "reacting_bonds": ["H–O 0.96 Å, order 1.00"], "dipole_D": 2.05, "symmetry_number": 2}, "W(CH3)3(OH)3": {"search": "This form is from a further search, which made its ligands change places. It's 2 kJ/mol under the first search's in ωB97M-V, from which the path was sought.", "spin": "singlet", "reacting_bonds": ["W–O 1.88 Å, order 1.17"], "charges_e": ["W +0.74"], "dipole_D": 1.18, "symmetry_number": 1}, "CH4": {"spin": "singlet", "reacting_bonds": ["H–C 1.10 Å, order 1.00"], "dipole_D": 0.0, "symmetry_number": 12}}, "reaction_enthalpy_at_298_K_kJ_mol": {"ωB97M-V": -120.5, "PW6B95-D3(BJ)": -122.5, "PBE0-D3(BJ)": -116.0, "r²SCAN-D4": -131.6, "CCSD(T)": -117.1, "range": "15.6 kJ/mol, 13% of their mean size", "signs": "agree"}, "of_which_zero_point_kJ_mol": 1.8, "reaction_entropy_at_298_K_J_mol_K": -6.9, "ωB97M-V_reaction_free_energy_at_1_bar_kJ_mol": {"100 °C": -117.8, "200 °C": -116.9, "300 °C": -115.8, "400 °C": -114.7}, "paths": [{"whole_spin": "singlet", "tries": 208, "path": "The lowest that one search found. A lower one may exist.", "another_search": "Those tries were in two searches, and the other's path is 0.5 powers of ten slower at 300 °C in ωB97M-V.", "stages": [{"saddle_between": "the reactants' complex and the products' complex, by descents on the potential, whose saddle is like this one", "imaginary_mode_cm-1": "1262i", "enthalpy_over_the_free_reactants_at_298_K_kJ_mol": {"ωB97M-V": 51.8, "PW6B95-D3(BJ)": 58.3, "PBE0-D3(BJ)": 55.2, "r²SCAN-D4": 40.0, "range": "18.3 kJ/mol, 36% of their mean size", "signs": "agree"}, "of_which_zero_point_kJ_mol": 0.5, "entropy_at_298_K_J_mol_K": -162.4, "parting": ["W–C 2.45 Å, order 0.50", "H–O 1.25 Å, order 0.45"], "forming": ["W–O 2.23 Å, order 0.48", "H–C 1.36 Å, order 0.46"], "charge_on_the_first_reactants_atoms_e": 0.05, "structure_Å": "W 0.00 0.00 0.00; C -1.69 1.09 0.83; H -1.65 1.17 1.93; H -2.65 0.63 0.55; H -1.68 2.11 0.43; C 0.83 1.31 1.52; H 0.56 0.95 2.53; H 0.48 2.35 1.43; H 1.92 1.29 1.42; C -1.43 0.20 -1.61; H -1.79 1.23 -1.73; H -0.94 -0.11 -2.55; H -2.30 -0.45 -1.43; C 0.39 -2.04 -1.31; H 0.90 -2.99 -1.07; H -0.68 -2.27 -1.25; H 0.65 -1.75 -2.34; O -0.52 -1.37 1.23; H -1.13 -1.14 1.94; O 1.08 0.99 -1.17; H 2.03 1.06 -1.01; O 2.00 -0.90 0.38; H 1.29 -1.56 -0.42; H 1.98 -1.35 1.23"}], "lowest_complexes_found": [{"what": "the reactants' complex", "enthalpy_over_the_free_reactants_at_298_K_kJ_mol": {"ωB97M-V": -22.9, "PW6B95-D3(BJ)": -21.8, "PBE0-D3(BJ)": -23.8, "r²SCAN-D4": -24.3, "range": "2.5 kJ/mol, 11% of their mean size", "signs": "agree"}, "entropy_at_298_K_J_mol_K": -120.8, "parting": ["W–C 2.17 Å, order 1.01", "H–O 0.97 Å, order 0.98"], "forming": ["W–O 4.26 Å, order 0.00", "H–C 2.90 Å, order 0.00"], "charge_on_the_first_reactants_atoms_e": -0.1}]}], "rates": {"°C": [100, 200, 300, 400], "log10_rate_constant_cm3_per_molecule_and_s": {"ωB97M-V": [-21.6, -20.1, -19.1, -18.3], "PW6B95-D3(BJ)": [-22.5, -20.8, -19.7, -18.8], "PBE0-D3(BJ)": [-22.1, -20.5, -19.4, -18.5], "r²SCAN-D4": [-20.0, -18.8, -18.0, -17.4], "range": [2.5, 2.0, 1.7, 1.4]}, "ωB97M-V_log10_chance_per_collision": [-12.4, -10.9, -9.9, -9.1], "ωB97M-V_limited_at_300_°C_by": "a saddle", "ωB97M-V_tunnelling_factor_at_the_highest_saddle": [3.2, 2.0, 1.6, 1.4]}, "run_times": ["search over shapes, conformers and spins, with the learned potential OrbMol-v2, 4 runs (3 to 21 atoms): 9 to 101 s each on 4 vCPUs (AMD EPYC, Intel Xeon).", "ωB97X-D3(BJ) relaxations and vibrations, and single points in four functionals, in PySCF, 3 runs (19 to 21 atoms): 1,279 to 2,472 s each on 8 vCPUs (AMD EPYC, Intel Xeon).", "ωB97X-D3(BJ) relaxations and vibrations, and single points in four functionals, in PySCF, 2 runs (3 to 5 atoms): 15 to 18 s each on 4 vCPUs (AMD EPYC).", "search for a reaction's path, with the learned potential OrbMol-v2, 2 runs (24 atoms): 1,367 to 1,451 s each on 16 vCPUs (AMD EPYC).", "ωB97X-D3(BJ) saddle search and vibrations, and single points in four functionals, in PySCF, 2 runs (24 atoms): 2,474 to 2,752 s each on 8 vCPUs (AMD EPYC).", "ωB97X-D3(BJ) relaxation of a complex, its vibrations, and single points in four functionals, in PySCF, 2 runs (24 atoms): 2,409 to 2,719 s each on 8 vCPUs (AMD EPYC).", "CCSD(T) in a triple-zeta basis, and MP2 in that and a quadruple-zeta one, in PySCF, 2 runs (19 to 21 atoms): 4,879 to 10,131 s each on 32 vCPUs (AMD EPYC, Intel Xeon).", "CCSD(T) in a triple-zeta basis, and MP2 in that and a quadruple-zeta one, in PySCF, 2 runs (3 to 5 atoms): 5 to 7 s each on 4 vCPUs (AMD EPYC).", "search for forms with the ligands in other places, with the learned potential OrbMol-v2 (19 atoms): 51 s on 4 vCPUs (AMD EPYC)."]}